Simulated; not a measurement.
{"formula": "Sc9S2", "space_group": "Cmc2_1", "property": "magnetic ground state among collinear orders", "method": {"name": "r²SCAN", "program": "dft", "known_error": "On metals with no moment on V to Ni or in an f shell in our tests, it told rightly whether a magnet has a net moment or is an antiferromagnet in 4 of 7, gave moments to 7 of 18 that have no magnetic order, and made weak magnets' moments several times too large. Its competing phases and elements may have used any of our builds. Put on one zero, their energies agreed within 0.13 meV per atom in nine of ten, but about one magnetic run in fifty ended in another state."}, "notes": ["The moments are spins alone, and a site's is that within a sphere whose radius is about 0.4 of its atom's shortest bond.", "A label such as Sc1 counts that element's sites, in the structure's order.", "r²SCAN can give a metal moments that are too large, or that the real one lacks, and can choose the wrong order."], "caution": "Some of these results are doubtful; see the notes after them.", "structure": {"cell": {"a": 7.201, "b": 15.378, "c": 16.845}, "sites": [["Sc", "4a", 0, 0.0016, 0], ["Sc", "4a", 0, 0.0643, 0.1914], ["Sc", "4a", 0, 0.1325, 0.7661], ["Sc", "4a", 0, 0.1846, 0.3695], ["Sc", "4a", 0, 0.2403, 0.5674], ["Sc", "4a", 0, 0.2554, 0.0604], ["Sc", "4a", 0, 0.3211, 0.8629], ["Sc", "4a", 0, 0.3831, 0.2936], ["Sc", "4a", 0, 0.4284, 0.6967], ["Sc", "4a", 0, 0.4885, 0.4926], ["Sc", "8b", 0.2256, 0.0185, 0.3432], ["Sc", "8b", 0.2261, 0.2312, 0.2175], ["Sc", "8b", 0.2259, 0.4136, 0.1335], ["Sc", "8b", 0.2303, 0.1638, 0.9271], ["S", "8b", 0.2491, 0.3652, 0.9775], ["S", "8b", 0.25, 0.3816, 0.5829]], "relaxed_in": "r²SCAN", "starting_structure": "a guess, made by putting other elements into another crystal's structure, and relaxing or resizing it with learned potentials"}, "values": {"magnetic_order": "antiferromagnetic", "kind_of_order_is_decided_in_this_method": false, "net_moment_μB_per_formula_unit": 0.0, "site_moments_μB": {"Sc1": [0.13, -0.13], "Sc2": [0.05, -0.05], "Sc3": [0.08, -0.08], "Sc4": [0.04, -0.04], "Sc6": [0.07, -0.07], "Sc7": [0.09, -0.09], "Sc8": [0.09, -0.09], "Sc9": [0.1, -0.1], "Sc11": [0.31, -0.31], "Sc12": [0.31, -0.31], "Sc13": [0.3, -0.3], "Sc14": [0.26, -0.26]}, "list_of_orders": [{"order": "spins opposed in all of the Sc1–Sc13 pairs at 3.30 Å, all of the Sc12–Sc14 pairs at 3.70 Å, all of the Sc1–Sc12 pairs at 5.32 Å and none of the Sc1–Sc14 pairs at 5.65 Å", "energy_meV_per_magnetic_atom": -7.1}, {"order": "spins opposed in none of the Sc1–Sc13 pairs at 3.30 Å, all of the Sc12–Sc14 pairs at 3.70 Å, all of the Sc1–Sc12 pairs at 5.32 Å and all of the Sc1–Sc14 pairs at 5.65 Å", "energy_meV_per_magnetic_atom": -6.9}, {"order": "spins opposed in half of the Sc1–Sc13 pairs at 3.30 Å, all of the Sc12–Sc14 pairs at 3.70 Å, half of the Sc1–Sc12 pairs at 5.32 Å and all of the Sc1–Sc14 pairs at 5.65 Å", "energy_meV_per_magnetic_atom": -6.4}, {"order": "parallel spins", "energy_meV_per_magnetic_atom": 0}]}, "ground_state": {"method": "r²SCAN", "program": "dft", "energy_above_hull_meV_per_atom": 112}, "notes_on_the_results": {"notes": ["By their coarse meshes of k-points, the list's energies can be several meV off.", "The magnetic order is undecided, since the lowest states are too close to rank with confidence. One of them has a net moment of 0.8 μB per formula unit, and the values are for another. Spins are parallel out to 3.32 Å, and opposed in all of the Sc12–Sc14 pairs at 3.89 Å and in none of the Sc11–Sc12 pairs at 3.90 Å.", "This is the lowest state found from 72 collinear starts. The list's distances and energies, per magnetic atom, are from rougher runs with fewer k-points, on the structure relaxed from parallel spins. The order that ends lowest has all of Sc12–Sc14 at 3.70 Å opposed. With the two compared states relaxed and with the full k-points, this state lies 12.8 meV per magnetic atom below parallel spins. The list leaves out further states, from −5.6 up. The atoms that count as magnetic here are 4/9 of the Sc."]}}